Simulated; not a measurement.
{"series": "Cu clusters on bare C54-TiSi₂(001)", "what_changes": "the number of atoms", "about": "These values are gathered from the members' own records, and the series may have further members that aren't given here. A pair of members is compared in the methods that have both. The methods disagree on it if two put it in opposite orders, each by more than any stated margin, and it's otherwise too close to tell if one is within that margin. Signs are counted likewise. A percentage is null where the mean size is within the margin. Agreement between methods doesn't show that they're right.", "quantities": [{"quantity": "energy per atom over the bulk metal, in eV", "methods_and_checks": ["Slab DFT in our DFT code, on the lowest flat and heaped clusters that a search with learned potentials and DFT found. Each semilocal method relaxed those, and any hybrid's or VASP's values are single points. A positive binding is a gain. One that breaks or much stretches a bond of the slab counts as reacted, and is used only where no other was found, or where most clusters react. A cluster is heaped if an atom sits on top of others, or stands over 1.2 Å above one and clearly further from the slab, so an upright one counts. Any other is called flat, and can be tilted, puckered or even three-dimensional. Either may be a saddle. This method missed our own marks against measurements. In r²SCAN+rVV10, dimers' binding on metals had a median error of 47% (0.09 eV; always guessing the measured median gives 34%), too strong in 6 of 14, with the right sign in 10 of 11 changes over 0.1 eV. Lone atoms' binding, nearly all on metals, had a median error of 26% (0.53 eV; always guessing the measured median gives 15%), too strong in 21 of 26, with the right sign in 48 of 62 changes over 0.1 eV. Whether the flat cluster of six is the lower gave the observed wetting in 50 of 59 pairs, and wrongly said 'wets' in 9 and 'does not wet' in 0, while guessing that metals alone are wetted gets 50. No nitride, silica or passivated face was among these. The search can miss a form's lowest cluster, and the slab, its mesh or a sheet's cell can be too small. A search of twice the effort from another seed, on 25 random pairs whose surface mostly stays intact, ended over 0.1 eV lower for 8 of 129 structures and as much higher for 1 (by at most 1.2 eV, or 11% of that one's binding against free atoms). It found 6 forms that the first hadn't, and missed 3. With a denser mesh (and a metal one layer thicker) or a wider sheet, the binding per atom of 12 clusters of four against free atoms moved by at most 0.09 eV (2%). Heaped less flat moved by at most 0.11 eV (10% of its mean size), but for one case whose new search missed the lowest heap, by 2.0 eV."], "members": [{"member": "2 atoms", "note": "The surface reacts, and a lower structure may well have been missed.", "r²SCAN+rVV10": -0.67, "RPBE": -0.36, "PBEsol": -0.46}, {"member": "3 atoms", "note": "The surface reacts, and a lower structure may well have been missed.", "r²SCAN+rVV10": -0.55, "RPBE": -0.36, "PBEsol": -0.37}], "agreement": {"margin": 0.04, "all methods": {"on_each_member's_sign": {"agree": 2, "disagree": 0}, "on_each_pair's_order": {"agree": 0, "disagree": 0, "too_close_to_tell": 1}}, "RPBE against r²SCAN+rVV10": {"on_each_member's_sign": {"agree": 2, "disagree": 0}, "on_each_pair's_order": {"agree": 0, "disagree": 0, "too_close_to_tell": 1}, "mean_difference": 0.25, "mean_absolute_difference_as_percent_of_the_mean_size": 41.0, "mean_absolute_difference_in_changes_between_members_as_percent_of_their_mean_size": 100.0}, "PBEsol against r²SCAN+rVV10": {"on_each_member's_sign": {"agree": 2, "disagree": 0}, "on_each_pair's_order": {"agree": 1, "disagree": 0}, "mean_difference": 0.195, "mean_absolute_difference_as_percent_of_the_mean_size": 32.0, "mean_absolute_difference_in_changes_between_members_as_percent_of_their_mean_size": 25.0}}}]}